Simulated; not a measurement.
{"material": "One layer of GaSe on one polar layer of α-In₂Se₃-type Al₂Se₃, in both of its polarities", "series": ["One layer of a semiconductor on one of α-In₂Se₃-type Al₂Se₃: the semiconductor, and with it the polar layer's strain changes", "One layer of GaSe on one polar layer: the polar layer, and with it that layer's strain changes"], "method": "Plane-wave PAW DFT in VASP, with static nuclei and a dipole correction, for a free-standing stack. It's relaxed in r²SCAN+rVV10 at 480 eV and 12×12 k-points, and again in each of rev-vdW-DF2 and optB86b-vdW, on that method's own lattice. The cell has 1×1 of the semiconductor, on its own lattice, over 1×1 of the polar layer, which is strained to fit it. Their lattices are 0° apart. HSE06-D3(BJ) gives single points on the r²SCAN+rVV10 structures, at 350 eV and 9×9 k-points. Levels are generalised Kohn–Sham ones, on the mesh and the lines of symmetry, or for HSE06 on its mesh and at the main method's edges and valleys. Spin–orbit coupling is left out unless it's named, and starts with spin were tried in r²SCAN+rVV10. Each layer's type of structure is assumed, and it may never have been made in that form. In each polarity, every registry in which the layers share a threefold axis was roughly relaxed in rev-vdW-DF2, with the semiconductor as it is and turned by 60°, and all methods take the lowest. No lower symmetry was tried. The FFT grids are set by hand, so that compared runs share them, and VASP warns wherever one is under its accurate size.", "definitions": "The binding energy is against the layers alone on the same lattice, per area of one interface, and a spacing is between the facing planes of atoms. The potential's step is the electrostatic potential in the vacuum above less that below, and so is positive where the dipole points up. An electron's vacuum level is that much higher below than above. The polarisation is the dipole per area, which is ε₀ times the step. The moved electrons are those that cross the middle of a gap as the layers are put together. A layer's edge is its highest filled or lowest empty state that lies mostly on its atoms, and is null if under 70% of that state does, if it may be a nearly free state, if the filled and empty bands cross, or if none was among the calculated bands.", "known_errors": ["These junctions weren't checked against measurements. The polar layer's strain moves its band edges, and a real junction would have a moiré in its place.", "These methods' gaps, HSE06's included, are usually under a free layer's quasiparticle gap, so they can close the gap, and move charge across it, where a real junction wouldn't."], "layers_from_the_bottom": [{"layer": "α-In₂Se₃-type Al₂Se₃", "structure": "of α-In₂Se₃'s type", "r²SCAN+rVV10": {"own_lattice_constant_A": 3.748, "strain_percent": 0.08, "size_of_its_own_step_V": 1.946}}, {"layer": "GaSe", "structure": "of GaSe's type", "r²SCAN+rVV10": {"own_lattice_constant_A": 3.751, "strain_percent": 0.0, "size_of_its_own_step_V": 0.0}}], "polarities": {"its dipole towards the semiconductor, which lies on its fourfold side": {"binding_energy_meV_per_A2": {"r²SCAN+rVV10": 14.69}, "spacing_A": {"r²SCAN+rVV10": 3.33, "rev-vdW-DF2": 3.22, "optB86b-vdW": 3.23}, "potential's_step_V": {"r²SCAN+rVV10": 1.875, "rev-vdW-DF2": 1.647, "optB86b-vdW": 1.666, "HSE06-D3(BJ)": 1.9}, "electrons_moved_up_to_the_semiconductor_1e12_per_cm2": {"r²SCAN+rVV10": [1.79]}, "gap_eV": {"r²SCAN+rVV10": 1.453, "rev-vdW-DF2": 0.901, "rev-vdW-DF2 with spin–orbit coupling": 0.857, "optB86b-vdW": 0.945, "HSE06": 1.852}, "valence_and_conduction_edges_against_the_vacuum_above_eV": {"r²SCAN+rVV10": [-4.984, -3.531], "rev-vdW-DF2": [-5.021, -4.12], "rev-vdW-DF2 with spin–orbit coupling": [-4.972, -4.115], "optB86b-vdW": [-4.952, -4.007], "HSE06": [-5.215, -3.363]}, "their_places": {"r²SCAN+rVV10": ["0.24 of the way from Γ to M, with 100% and 0% on the layers from the bottom", "Γ, with 6% and 94% on the layers from the bottom"], "rev-vdW-DF2 with spin–orbit coupling": ["Γ, with 100% and 0% on the layers from the bottom", "Γ, with 10% and 90% on the layers from the bottom"], "HSE06": ["0.24 of the way from Γ to M, with 100% and 0% on the layers from the bottom", "Γ, with 7% and 93% on the layers from the bottom"]}, "alignment": {"r²SCAN+rVV10": "staggered, with the valence edge on the polar layer and the conduction edge on the semiconductor", "rev-vdW-DF2": "staggered, with the valence edge on the polar layer and the conduction edge on the semiconductor", "rev-vdW-DF2 with spin–orbit coupling": "staggered, with the valence edge on the polar layer and the conduction edge on the semiconductor", "optB86b-vdW": "staggered, with the valence edge on the polar layer and the conduction edge on the semiconductor", "HSE06": "staggered, with the valence edge on the polar layer and the conduction edge on the semiconductor"}, "semiconductor's_valence_and_conduction_edges_over_the_polar_layer's_eV": {"r²SCAN+rVV10": [null, -0.585], "rev-vdW-DF2": [null, -0.827], "rev-vdW-DF2 with spin–orbit coupling": [null, -0.822], "optB86b-vdW": [null, -0.781], "HSE06": [null, -0.579]}, "semiconductor's_edges_against_the_vacuum_below_the_polar_layer_eV": {"r²SCAN+rVV10": [null, -5.407], "rev-vdW-DF2": [null, -5.768], "rev-vdW-DF2 with spin–orbit coupling": [null, -5.758], "optB86b-vdW": [null, -5.673], "HSE06": [null, -5.263]}}, "its dipole away from the semiconductor, which lies on its sixfold side": {"binding_energy_meV_per_A2": {"r²SCAN+rVV10": 15.2}, "spacing_A": {"r²SCAN+rVV10": 3.29, "rev-vdW-DF2": 3.17, "optB86b-vdW": 3.18}, "potential's_step_V": {"r²SCAN+rVV10": -1.956, "rev-vdW-DF2": -1.719, "optB86b-vdW": -1.742, "HSE06-D3(BJ)": -1.968}, "electrons_moved_up_to_the_semiconductor_1e12_per_cm2": {"r²SCAN+rVV10": [0.53]}, "gap_eV": {"r²SCAN+rVV10": 1.113, "rev-vdW-DF2": 0.908, "rev-vdW-DF2 with spin–orbit coupling": 0.888, "optB86b-vdW": 0.927, "HSE06": 1.482}, "valence_and_conduction_edges_against_the_vacuum_above_eV": {"r²SCAN+rVV10": [-5.971, -4.858], "rev-vdW-DF2": [-5.89, -4.981], "rev-vdW-DF2 with spin–orbit coupling": [-5.865, -4.977], "optB86b-vdW": [-5.863, -4.937], "HSE06": [-6.229, -4.748]}, "their_places": {"r²SCAN+rVV10": ["0.21 of the way from Γ to K, with 8% and 92% on the layers from the bottom", "M, with 99% and 1% on the layers from the bottom"], "rev-vdW-DF2 with spin–orbit coupling": ["0.21 of the way from Γ to K, with 11% and 89% on the layers from the bottom", "M, with 97% and 3% on the layers from the bottom"], "HSE06": ["0.21 of the way from Γ to K, with 8% and 92% on the layers from the bottom", "M, with 99% and 1% on the layers from the bottom"]}, "alignment": {"r²SCAN+rVV10": "staggered, with the valence edge on the semiconductor and the conduction edge on the polar layer", "rev-vdW-DF2": "staggered, with the valence edge on the semiconductor and the conduction edge on the polar layer", "rev-vdW-DF2 with spin–orbit coupling": "staggered, with the valence edge on the semiconductor and the conduction edge on the polar layer", "optB86b-vdW": "staggered, with the valence edge on the semiconductor and the conduction edge on the polar layer", "HSE06": "staggered, with the valence edge on the semiconductor and the conduction edge on the polar layer"}, "semiconductor's_valence_and_conduction_edges_over_the_polar_layer's_eV": {"r²SCAN+rVV10": [null, null], "rev-vdW-DF2": [null, 0.853], "rev-vdW-DF2 with spin–orbit coupling": [0.77, 0.854], "optB86b-vdW": [null, 0.92], "HSE06": [0.913, null]}, "semiconductor's_edges_against_the_vacuum_below_the_polar_layer_eV": {"r²SCAN+rVV10": [-4.015, null], "rev-vdW-DF2": [-4.171, -2.409], "rev-vdW-DF2 with spin–orbit coupling": [-4.151, -2.409], "optB86b-vdW": [-4.122, -2.275], "HSE06": [-4.261, null]}}}, "changes_as_the_dipole_turns_towards_the_semiconductor": {"energy_meV_per_A2": {"r²SCAN+rVV10": 0.51, "rev-vdW-DF2": 0.69, "optB86b-vdW": 0.59, "HSE06-D3(BJ)": 1.05}, "methods_agree_on_the_lower_polarity": "yes", "potential's_step_V": {"r²SCAN+rVV10": 3.831, "rev-vdW-DF2": 3.367, "optB86b-vdW": 3.407, "HSE06-D3(BJ)": 3.868}, "mean_electrostatic_potential_at_the_semiconductor's_atoms_over_the_polar_layer's_V": {"r²SCAN+rVV10": 1.894, "rev-vdW-DF2": 1.648, "rev-vdW-DF2 with spin–orbit coupling": 1.642, "optB86b-vdW": 1.671, "HSE06": 1.919}, "semiconductor's_conduction_edge_over_the_polar_layer's_eV": {"rev-vdW-DF2": -1.68, "rev-vdW-DF2 with spin–orbit coupling": -1.675, "optB86b-vdW": -1.701, "methods_agree_on_the_sign": "yes"}}, "r²SCAN+rVV10_structure_with_the_dipole_towards_the_semiconductor": {"cell_A": [[3.2484, -1.8754, 0.0], [3.2484, 1.8754, 0.0], [0.0, 0.0, 29.0]], "fractional_positions": {"Se": "0.3333 0.3333 0.2541; 0.6667 0.6667 0.3503; 0.3333 0.3333 0.4680; 0.0000 0.0000 0.5830; 0.0000 0.0000 0.7470", "Al": "0.0000 0.0000 0.2956; 0.6667 0.6667 0.4296", "Ga": "0.6667 0.6667 0.6230; 0.6667 0.6667 0.7069"}}, "run_times": ["r²SCAN+rVV10 relaxation in VASP, 5 runs (4 to 5 atoms): 66 to 407 s each on 8 vCPUs (AMD EPYC, Intel Xeon).", "rev-vdW-DF2 relaxation in VASP, 17 runs (4 to 9 atoms): 40 to 1,431 s each on 8 vCPUs (AMD EPYC, Intel Xeon).", "r²SCAN+rVV10 relaxation in VASP, 2 runs (9 atoms): 397 to 559 s each on 16 vCPUs (AMD EPYC).", "r²SCAN+rVV10 single point and bands in VASP, 2 runs (9 atoms): 156 to 190 s each on 32 vCPUs (AMD EPYC).", "r²SCAN+rVV10 single points in VASP (4 atoms): 184 s on 8 vCPUs (AMD EPYC).", "rev-vdW-DF2 single point and bands in VASP, 2 runs (9 atoms): 111 to 119 s each on 16 vCPUs (AMD EPYC).", "rev-vdW-DF2 single point and bands with spin–orbit coupling in VASP, 2 runs (9 atoms): 309 to 528 s each on 32 vCPUs (AMD EPYC).", "rev-vdW-DF2 single points in VASP (4 atoms): 91 s on 8 vCPUs (Intel Xeon).", "optB86b-vdW relaxation in VASP, 5 runs (4 to 9 atoms): 50 to 692 s each on 8 vCPUs (AMD EPYC, Intel Xeon).", "optB86b-vdW single point and bands in VASP, 2 runs (9 atoms): 111 to 112 s each on 16 vCPUs (AMD EPYC).", "optB86b-vdW single points in VASP (4 atoms): 1,259 s on 8 vCPUs (Intel Xeon).", "r²SCAN+rVV10 single points with spin in VASP, 2 runs (9 atoms): 515 to 669 s each on 16 vCPUs (AMD EPYC).", "r²SCAN+rVV10 single points of the layers, together and alone, in VASP, 2 runs (9 atoms): 448 to 481 s each on 16 vCPUs (AMD EPYC).", "HSE06-D3(BJ) single point in VASP, 2 runs (9 atoms): 1,028 to 1,466 s each on 32 vCPUs (AMD EPYC)."]}